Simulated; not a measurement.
{"formula": "Sc3Ir2Ag", "space_group": "P4/mmm", "property": "plasma frequency and Fermi velocity", "method": {"name": "r²SCAN", "program": "The DFT code and BoltzTraP2 26.3.1", "known_error": "In our tests on 28 metals, its plasma frequencies missed the measured ones by 13% in the median and were mostly too high, most of all in the magnets Fe and FeSn, at 1.7 and 2.6 times the measured."}, "notes": ["BoltzTraP2 interpolated the bands from 462 irreducible k-points. The sums over the Fermi surface are at 300 K, without spin–orbit coupling. The plasma frequency is Drude's, unscreened. All electrons are taken to have one mean free path λ, which isn't calculated. Correlations that make electrons heavier are left out."], "structure": {"cell": {"a": 3.172, "c": 10.565}, "sites": [["Sc", "1a", 0, 0, 0], ["Sc", "2g", 0, 0, 0.3119], ["Ir", "2h", 0.5, 0.5, 0.1597], ["Ag", "1d", 0.5, 0.5, 0.5]], "relaxed_in": "r²SCAN", "starting_structure": "a guess, made by putting other elements into another crystal's structure, and relaxing or resizing it with learned potentials"}, "values": {"plasma_frequency_eV": 3.9, "rms_fermi_velocity_1e5_m_per_s": 4.91, "resistivity_times_mean_free_path_1e-16_ohm_m2": 17.3, "lowest_plasma_frequency_eV": 3.47, "highest_plasma_frequency_eV": 4.64, "resistivity_times_mean_free_path_along_best_axis_1e-16_ohm_m2": 12.6, "resistivity_times_mean_free_path_along_worst_axis_1e-16_ohm_m2": 21.3}, "ground_state": {"method": "r²SCAN", "program": "dft", "energy_above_hull_meV_per_atom": 0, "magnetic_order": "none"}, "notes_on_the_results": {"notes": ["The plasma frequency is 3.47 eV in the ab plane and 4.64 along c, with a root mean square of 3.90. On their own k-mesh, these sums have 0.43 states per eV and atom at the Fermi level.", "The resistivity times λ is 21.3 × 10⁻¹⁶ Ω m² in the ab plane and 12.6 along c, with a harmonic mean of 17.3."]}, "run_times": {"this_property": ["r²SCAN single point with band energies, 4 runs (6 atoms, 432 k-points): from 12 s (bands at 84 k-points) to 24 s (bands at 320 k-points) on 4 vCPUs (AMD EPYC), summing to 75 s.", "r²SCAN single point with band energies (6 atoms, 432 k-points, bands at 462 k-points): 8 s on 16 vCPUs (AMD EPYC).", "BoltzTraP2, band interpolation and Boltzmann transport, 3 runs (6 atoms, 7 bands): from 7 s (84 irreducible k-points) to 12 s (462 irreducible k-points) on 4 vCPUs (AMD EPYC), summing to 27 s.", "Together these used 8.9 vCPU-minutes."]}}